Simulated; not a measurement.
{"reaction": "Cu(acac) + CH3CH2I → Cu(C2H5)(acac)I", "what": "Oxidative addition in the gas: the metal inserts into the C–I bond of CH3CH2I.", "abbreviations": {"acac": "acetylacetonate, C5H7O2"}, "about": "One reaction of two uncharged molecules in the gas. The first is a precursor for atomic layer or chemical vapour deposition, a fragment of one or the product of its earlier exchanges, and the other a co-reactant, etchant, by-product or radical that it may meet. Such reactions run where doses overlap, and are only analogues of those on a surface. The reaction was listed by rule, so the same pair may react faster in another way, and its molecules may never have been made. Each is taken as a monomer, though some, such as BH3 and many of Al's, dimerise. Formulas show which atoms are joined, and no multiple bonds.", "method": {"program": "PySCF 2.15.1, in Gaussian basis sets with density fitting. Elements beyond Kr have scalar-relativistic core potentials, and lighter ones no relativity.", "search": "The learned potential OrbMol-v2 searched each molecule's shapes, conformers and spins. It sought the path from random guesses with the bonds half made, and by drawing the free molecules together, and followed each saddle down on both sides. Isomers of one complex are taken to interconvert freely.", "structures": "The lowest few forms of each molecule and the lowest path's saddles were relaxed in ωB97X-D3(BJ), in def2-TZVP with def2-SVP on C and H. So were that path's intermediates, and the reactants' complex and the deepest one where the potential binds them by over 34 kJ/mol, in one whole spin. That functional also gave the harmonic vibrations (by finite differences), the dipoles, the Mayer bond orders and the Hirshfeld charges, whose free atoms are spherical, spin-restricted Hartree–Fock ones.", "energies": "Single points on those structures in def2-TZVPD, with no counterpoise correction. ωB97M-V is the main method, and each molecule has the spin that is lowest in it. Open shells are unrestricted, and so is a singlet saddle, pair's complex or molecule with a partly filled d shell, where ωB97X-D3(BJ) finds that lower. Those states were tested for stability only in that functional, from which the others start. The d⁰ molecules of Cr, Ru and Os were tested too, unless a doubt says otherwise, but are taken as open shells only where all four functionals prefer that by 8 kJ/mol or more, since exact exchange favours it. Other singlet molecules are restricted and untested. r²SCAN has no exact exchange, and usually puts barriers too low. Spin–orbit coupling is left out, but for the levels of free O, OH and halogen atoms, which are from separate first-order PBE0 runs in our DFT code.", "thermal_terms": "Ideal gases at 1 bar, of rigid rotors with unscaled harmonic vibrations, each in one conformer. The entropy of modes under about 100 cm⁻¹ is damped by Grimme's formula. All the methods share these terms.", "rates": "Transition-state theory from the free reactants over each saddle, with Eckart's tunnelling. That is in series with their meeting, as hard spheres 5 Å across, and with the products' parting, by detailed balance with such a meeting (or for a single product, with its falling apart at kT/h). They're forward rates, in the limit of high pressure, with any complex in a steady state. An error of 10 kJ/mol changes one eightfold at 300 °C. The shared entropies' error can be tenfold too, and isn't in the spread."}, "known_errors": ["Against measurements on small molecules, ωB97M-V missed three of our five marks. Its reaction enthalpies are off by 7 kJ/mol on average (8%) in 27 cases with no transition metal, which passed, and by 20 (24%) in 14 with one, which missed. Its 16 rates of abstraction are off threefold on average, which passed. Its 12 other rates are off twentyfold, and their changes between like cases by 106%, which missed. The worst are its only two of transition metals: Ti(NMe2)4 with NH3 is ten million times too slow, for no known reason, and Fe(CO)4 with H2, which changes spin, 20,000 times too fast. Its 20 activation energies are off by 7 kJ/mol (42%), which missed. In that order CCSD(T), which lacks that Ti case, is off by 6%, 16%, elevenfold, eightfold and 21%. Four more cases have no calculated rate. Nearly all the rates are of silanes and germanes, and none is of Mo, W, Ru, Rh or Ir, nor of an exchange between centres, a silylation, an addition to an oxo or a transfer of O.", "In 47 random cases with a rate, most of them small, a separate search from other random starts gave one over ten times higher in 1 (2%), by 300,000 times, and over ten times lower in 2.", "DFT refines only the potential's lowest saddle for a stage, unless that fails. "], "molecules": {"Cu(acac)": {"spin": "singlet", "charges_e": ["Cu +0.41"], "dipole_D": 0.51, "symmetry_number": 2}, "CH3CH2I": {"spin": "singlet", "reacting_bonds": ["C–I 2.13 Å, order 1.03"], "charges_e": ["C -0.08"], "dipole_D": 1.91, "symmetry_number": 1}, "Cu(C2H5)(acac)I": {"spin": "singlet", "reacting_bonds": ["Cu–C 1.97 Å, order 0.79", "Cu–I 2.42 Å, order 0.93"], "charges_e": ["Cu +0.50"], "dipole_D": 4.02, "symmetry_number": 1}}, "the_parted_bond_in_the_product": "C–I 2.96 Å, order 0.18", "reaction_enthalpy_at_298_K_kJ_mol": {"ωB97M-V": -47.3, "PW6B95-D3(BJ)": -62.9, "PBE0-D3(BJ)": -70.3, "r²SCAN-D4": -130.7, "range": "83.4 kJ/mol, 107% of their mean size", "signs": "agree"}, "of_which_zero_point_kJ_mol": 3.6, "reaction_entropy_at_298_K_J_mol_K": -169.1, "ωB97M-V_reaction_free_energy_at_1_bar_kJ_mol": {"100 °C": 16.6, "200 °C": 34.5, "300 °C": 52.3, "400 °C": 70.0}, "paths": [{"whole_spin": "singlet", "tries": 176, "path": "The lowest found. A lower one may exist.", "stages": [{"saddle_between": "the reactants' complex and the product, by descents in DFT", "imaginary_mode_cm-1": "196i", "enthalpy_over_the_free_reactants_at_298_K_kJ_mol": {"ωB97M-V": -22.5, "PW6B95-D3(BJ)": -36.0, "PBE0-D3(BJ)": -40.3, "r²SCAN-D4": -81.7, "range": "59.2 kJ/mol, 131% of their mean size", "signs": "agree"}, "of_which_zero_point_kJ_mol": -0.3, "entropy_at_298_K_J_mol_K": -165.4, "parting": ["C–I 2.42 Å, order 0.65"], "forming": ["Cu–C 2.16 Å, order 0.41", "Cu–I 2.43 Å, order 0.66"], "charge_on_the_first_reactants_atoms_e": -0.03, "structure_Å": "Cu 0.00 0.00 0.00; C 1.12 2.83 -2.99; H 2.18 2.56 -3.07; H 1.01 3.92 -3.05; H 0.60 2.36 -3.84; C 0.56 2.25 -1.70; O 0.68 0.99 -1.58; C -0.02 3.13 -0.76; H -0.03 4.19 -1.02; C -0.57 2.76 0.48; C -1.14 3.85 1.37; H -1.06 4.85 0.92; H -2.20 3.63 1.58; H -0.61 3.84 2.34; O -0.65 1.59 0.96; C 0.57 -2.16 -1.95; H -0.11 -3.02 -1.96; H 0.08 -1.31 -2.44; H 1.46 -2.42 -2.55; C 1.02 -1.82 -0.55; H 1.50 -2.66 -0.03; H 1.72 -0.97 -0.50; I -0.83 -2.05 1.00"}], "lowest_complexes_found": [{"what": "the reactants' complex", "enthalpy_over_the_free_reactants_at_298_K_kJ_mol": {"ωB97M-V": -87.4, "PW6B95-D3(BJ)": -91.0, "PBE0-D3(BJ)": -95.2, "r²SCAN-D4": -109.7, "range": "22.3 kJ/mol, 23% of their mean size", "signs": "agree"}, "entropy_at_298_K_J_mol_K": -152.1, "parting": ["C–I 2.14 Å, order 1.00"], "forming": ["Cu–C 3.35 Å, order 0.00", "Cu–I 2.45 Å, order 0.63"], "charge_on_the_first_reactants_atoms_e": -0.17}]}], "rates": {"°C": [100, 200, 300, 400], "log10_rate_constant_cm3_per_molecule_and_s": {"ωB97M-V": [-12.0, -12.6, -12.9, -13.2], "PW6B95-D3(BJ)": [-10.2, -11.1, -11.7, -12.1], "PBE0-D3(BJ)": [-9.9, -10.7, -11.3, -11.8], "r²SCAN-D4": [-9.6, -9.6, -9.5, -9.5], "range": [2.4, 3.0, 3.4, 3.7]}, "ωB97M-V_log10_chance_per_collision": [-2.4, -3.0, -3.4, -3.7], "ωB97M-V_limited_at_300_°C_by": "a saddle", "ωB97M-V_tunnelling_factor_at_the_highest_saddle": [1.0, 1.0, 1.0, 1.0]}, "doubts": ["A single product has to lose its energy in collisions, so at a reactor's low pressure the rate can be far lower, or the product may fall apart in another way.", "Only side-on paths were sought, and none by attack on the carbon's back or by radicals.", "Some of these results are doubtful; see the notes after them."], "notes_on_the_results": {"doubts": ["Its highest saddle lies below the free reactants in electronic energy, where transition-state theory overstates the rate. No barrier was sought on the way into the complex before it."]}, "run_times": ["search over shapes, conformers and spins, with the learned potential OrbMol-v2, 3 runs (8 to 23 atoms): 19 to 109 s each on 4 vCPUs (AMD EPYC).", "ωB97X-D3(BJ) relaxations and vibrations, and single points in four functionals, in PySCF (15 atoms): 733 s on 8 vCPUs (AMD EPYC).", "ωB97X-D3(BJ) relaxations and vibrations, and single points in four functionals, in PySCF (8 atoms): 100 s on 4 vCPUs (AMD EPYC).", "ωB97X-D3(BJ) relaxations and vibrations, and single points in four functionals, in PySCF (23 atoms): 2,632 s on 16 vCPUs (AMD EPYC).", "search for a reaction's path, with the learned potential OrbMol-v2, 2 runs (23 atoms): 1,096 s each on 16 vCPUs (AMD EPYC).", "ωB97X-D3(BJ) saddle search and vibrations, and single points in four functionals, in PySCF (23 atoms): 2,863 s on 16 vCPUs (AMD EPYC).", "ωB97X-D3(BJ) relaxation of a complex, its vibrations, and single points in four functionals, in PySCF (23 atoms): 2,092 s on 16 vCPUs (AMD EPYC)."]}